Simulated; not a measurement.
{"formula": "Nb8Au", "space_group": "I4/mmm", "property": "orbital make-up of the electronic states", "method": {"name": "r²SCAN, with Löwdin's projections of the states", "program": "our DFT code", "known_error": "In our tests on 61 crystals, our DFT code and VASP agreed within 0.05 eV on a centre and 1 point on a share nine times in ten, but another choice of orbitals often changes a share by 10 to 60% of itself, and typically moves a centre by 0.1 eV, or by 0.3 for an early metal's d and 0.7 for a metal's p."}, "notes": ["Our DFT code projects the states on free atoms' orbitals, made orthogonal by Löwdin's method, and our own script averages over energy, so counts and shares are approximate.", "A shell's centre is the mean energy of the middle 80% of its filled states, over all its element's atoms, and its marks are the means around their 10% and 90% points. Its count includes its share of the bonds, so a formally empty shell has one too.", "Energies are from the Fermi level, and states are counted down to −12 eV, or −17 for Nb 4d. A shell may have gaps between its marks, so its centre is a mean and needn't be a level. Weight in a distant band can pull a mark far out, and the centre too.", "Densities of states are of both spins, and are converged to about 5%, except beside narrow peaks and in dips. Those at the Fermi level are averaged over about 0.1 eV, so beside a steep edge they take in its tail.", "The rest of the states lies in shells that aren't named, such as most elements' outer s, or in no orbital, as between the atoms. Most metals' empty p shells aren't projected on, so their neighbours' counts and shares take in part of that weight.", "These states are calculated without spin–orbit coupling, which would split Au 5d."], "values": {"filled_shells": {"Nb 4d": {"electrons_per_atom": 4.2, "centre_eV": -1.82, "lower_mark_eV": -3.8, "upper_mark_eV": -0.5}, "Au 5d": {"electrons_per_atom": 9.4, "centre_eV": -5.64, "lower_mark_eV": -6.0, "upper_mark_eV": -3.9}}, "states_at_the_fermi_level_per_eV_per_atom": 0.81, "mean_states_per_eV_per_atom_in_ranges_from_the_fermi_level": {"−1.5 to 0 eV": 1.2, "−0.3 to 0 eV": 0.87, "0 to 0.3 eV": 0.83, "0 to 1.5 eV": 0.8}, "shares_at_the_fermi_level_percent": {"Nb 4d": 84, "Au 5d": 2, "the rest": 14}, "states_at_the_fermi_level_per_eV_per_atom_of_its_element": {"Nb 4d": 0.77, "Au 5d": 0.14}}, "structure": {"cell": {"a": 9.737, "c": 3.404}, "sites": [["Nb", "8h", 0.3312, 0.3312, 0], ["Nb", "8i", 0.3315, 0, 0], ["Au", "2a", 0, 0, 0]], "relaxed_in": "r²SCAN", "starting_structure": "a guess, made by putting other elements into another crystal's structure, and relaxing or resizing it with learned potentials"}, "ground_state": {"method": "r²SCAN", "program": "our DFT code", "energy_above_hull_meV_per_atom": 3, "magnetic_order": "none"}, "notes_on_the_results": {"notes": ["Within 1.5 eV of the Fermi level the density of states, per eV and atom and averaged over about 0.1 eV, is highest (1.50) at −0.85 eV. Within 1.5 eV of the Fermi level it is lowest (0.56) at the upper end of that range."]}, "run_times": {"this_property": ["Our DFT code, r²SCAN single point with density of states (9 atoms, 11×11×11 k-mesh, 20×20×20 k-mesh for the density of states): 32 s on 16 vCPUs (AMD EPYC)."]}}